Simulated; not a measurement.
{"formula": "FrTlO", "space_group": "C2/m", "property": "band gap", "method": {"name": "HSE06, without phonons or spin–orbit coupling, but for the values that name the coupling", "program": "dft", "known_error": "In our tests on 150 semiconductors to which it gave 1 to 4 eV, HSE06 missed the measured gap by 0.3 eV on average, and was up to about 1 eV too narrow in ionic ones."}, "notes": ["HSE06's band edges were sought on its k-mesh, at points where the ground state's bands lie at or near their edges, and where its own levels pointed to a narrower gap. So a place that symmetry doesn't fix is usually taken from those bands, and is only rough.", "The change that spin–orbit coupling makes to the gap is from HSE06 made self-consistent with it.", "Coordinates of k are in the reciprocal axes of the conventional cell.", "The remaining notes are on the crystal's structure and ground state.", "Nearly all the compounds of Fr from which the hull is built are copies of like elements' compounds, so a missing competing phase is likelier than usual."], "values": {"band_gap_eV": 1.92, "gap_type": "indirect", "valence_top_at": "near k = (0, 0.32, 0.48)", "conduction_bottom_at": "near k = (0.7, 0, −0.54)", "least_direct_gap_eV": 2.29, "least_direct_gap_at": "near k = (0.78, 0, −0.57)", "band_gap_with_spin_orbit_eV": 1.9, "least_direct_gap_with_spin_orbit_eV": 2.25}, "structure": {"cell": {"a": 14.253, "b": 3.815, "c": 6.603, "beta": 106.29}, "sites": [["Fr", "4i", 0.1185, 0, 0.3405], ["Tl", "4i", 0.3496, 0, 0.14], ["O", "4i", 0.2471, 0, 0.7976]], "relaxed_in": "r²SCAN+rVV10", "starting_structure": "a guess, made by putting other elements into another crystal's structure, with its cell estimated from like compounds, by learned potentials and a fit to DFT's volumes"}, "ground_state": {"method": "r²SCAN+rVV10", "program": "dft", "energy_above_hull_meV_per_atom": 0, "band_gap_eV": 1.52, "band_gap_with_spin_orbit_eV": 1.5, "magnetic_order": "none"}, "run_times": {"this_property": ["HSE06 single point with band energies, 2 runs (6 atoms): 12 s (30 k-points, bands at 3 k-points) and 18 s (72 k-points, bands at 6 k-points) on 16 vCPUs.", "HSE06+SOC single point with band energies (6 atoms, 30 k-points, bands at 3 k-points): 6.0 min on 32 vCPUs (Intel Xeon).", "Together these used 3.3 vCPU-hours."]}}